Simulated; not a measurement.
{"formula": "Y3Rh2Ga3", "space_group": "Cmcm", "property": "orbital make-up of the electronic states", "method": {"name": "r²SCAN, with Löwdin's projections of the states", "program": "our DFT code", "known_error": "In our tests on 61 crystals, our DFT code and VASP agreed within 0.05 eV on a centre and 1 point on a share nine times in ten, but another choice of orbitals often changes a share by 10 to 60% of itself, and typically moves a centre by 0.1 eV, or by 0.3 for an early metal's d and 0.7 for a metal's p."}, "notes": ["Our DFT code projects the states on free atoms' orbitals, made orthogonal by Löwdin's method, and our own script averages over energy, so counts and shares are approximate.", "A shell's centre is the mean energy of the middle 80% of its filled states, over all its element's atoms, and its marks are the means around their 10% and 90% points. Its count includes its share of the bonds, so a formally empty shell has one too.", "Energies are from the Fermi level, and states are counted down to −12 eV, or −17 for Y 4d, Ga 4s and Ga 4p. A shell may have gaps between its marks, so its centre is a mean and needn't be a level. Weight in a distant band can pull a mark far out, and the centre too.", "Densities of states are of both spins, and are converged to about 5%, except beside narrow peaks and in dips. Those at the Fermi level are averaged over about 0.1 eV, so beside a steep edge they take in its tail.", "The rest of the states lies in shells that aren't named, such as most elements' outer s, or in no orbital, as between the atoms. Most metals' empty p shells aren't projected on, so their neighbours' counts and shares take in part of that weight.", "The d shell of Y is wide enough to take in part of the neighbours' states, so its weight in the filled states and at the Fermi level can be too high."], "structure": {"cell": {"a": 4.253, "b": 10.778, "c": 14.236}, "sites": [["Y", "4c", 0, 0.143, 0.25], ["Y", "8f", 0, 0.4167, 0.1099], ["Rh", "8f", 0, 0.2862, 0.5888], ["Ga", "4c", 0, 0.8395, 0.25], ["Ga", "8f", 0, 0.1183, 0.0394]], "relaxed_in": "r²SCAN", "starting_structure": "a guess, made by putting other elements into a structure that a learned potential had relaxed, and scaling its cell"}, "values": {"filled_shells": {"Y 4d": {"electrons_per_atom": 1.9, "centre_eV": -2.06, "lower_mark_eV": -6.0, "upper_mark_eV": -0.2}, "Rh 4d": {"electrons_per_atom": 8.4, "centre_eV": -2.43, "lower_mark_eV": -3.8, "upper_mark_eV": -1.2}, "Ga 4s": {"electrons_per_atom": 1.2, "centre_eV": -6.58, "lower_mark_eV": -8.1, "upper_mark_eV": -3.0}, "Ga 4p": {"electrons_per_atom": 2.3, "centre_eV": -2.27, "lower_mark_eV": -4.7, "upper_mark_eV": -0.3}}, "states_at_the_fermi_level_per_eV_per_atom": 0.56, "mean_states_per_eV_per_atom_in_ranges_from_the_fermi_level": {"−1.5 to 0 eV": 0.68, "−0.3 to 0 eV": 0.77, "0 to 0.3 eV": 0.47, "0 to 1.5 eV": 0.64}, "shares_at_the_fermi_level_percent": {"Y 4d": 40, "Ga 4p": 36, "Rh 4d": 15, "Ga 4s": 2, "the rest": 7}, "states_at_the_fermi_level_per_eV_per_atom_of_its_element": {"Y 4d": 0.6, "Rh 4d": 0.34, "Ga 4s": 0.029, "Ga 4p": 0.53}}, "ground_state": {"method": "r²SCAN", "program": "our DFT code", "energy_above_hull_meV_per_atom": 25, "magnetic_order": "none"}, "notes_on_the_results": {"notes": ["Within 1.5 eV of the Fermi level the density of states, per eV and atom and averaged over about 0.1 eV, is highest (0.94) at +0.95 eV. Within 1.5 eV of the Fermi level it is lowest (0.47) at +0.20 eV."]}, "run_times": {"this_property": ["Our DFT code, r²SCAN single point with density of states (16 atoms, 243 k-points, 1,445-point k-mesh for the density of states): 44 s on 16 vCPUs (AMD EPYC)."]}}